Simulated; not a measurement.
{"material": "P-43m Cu₃TaSe₄(110) on Pnma LaGaO₃(100)", "family": "junctions of semiconductors and insulators", "design": {"substrate": "LaGaO3", "film": "Cu3TaSe4", "fit": 1}, "method": "One abrupt interface between two stoichiometric slabs in vacuum, at 0 K, with the film strained to the substrate. Indices are on the axes of each space group's standard setting. Each crystal was relaxed beforehand in r²SCAN+rVV10 in VASP. The learned potential PET-MAD ranked its faces and endings, and with D3 chose the arrangement, and but for magnetic metals and some other magnets set the film's thinning and inner displacements and each slab's far face, which DFT holds as they are. r²SCAN+rVV10 in our DFT code (PAW, 480 eV, dipole correction) relaxed up to 6 Å on each side of the interface, and the same atoms of each slab alone, for up to three pairs of endings. The values are those of the pair with the highest work of separation less the cost of its two cuts, which is the potential's less what the bare slabs gain in DFT. That pair's bare film is then compared, by its shape, with a table, made once beforehand, of the substrates that this library's calculations relaxed for the same cut of its face. Here the most like of them lies clearly above the lowest in a cell that tiles this one, of those with no more paired anions. So the film is also started from that lowest slab, strained to fit, and relaxed and run in the same way as the search's. It ends 0.12 J/m² lower, so the work of separation, the film's bare levels and the dipole are that film's. The field that carries the film's band edges to the interface in the joined cell is still fitted with the search's own film. Band edges are those of the unstrained bulk crystals in HSE06, plus any spin–orbit shift, lined up by the atoms' potentials in each slab's middle, and followed to the interface along any field there. The spin–orbit shifts of LaGaO₃ and Cu₃TaSe₄ are from r²SCAN in VASP.", "check_against_measurements": {"summary": "The valence offsets were compared with published measurements on 103 pairs, whatever face was measured, and the conduction offsets on 40, many of them derived from measured gaps. They were 0.91 and 0.93 eV off (root mean square). Half of the valence offsets were within 0.38 eV, but 19 missed by over 1 eV, and the worst by 3.9 eV. Sorted afterwards, those with a face that is said to be made neutral by a partly filled plane, or with a warning of a field, did no better than predicting no change, and those with a gap of over 6 eV were about 1.2 eV off. The work and the dipole are unchecked. About a fifth of the library was added after this comparison: most of its magnets, ordered alloys and semimetals, every crystal of over 24 atoms, and those with Pr, Nd or a noble gas.", "properties": {"valence offset": {"bar": "missed, with a mean error in a change of 0.92 eV, against a bar of 0.35 and 1.76 for predicting no change", "least_change_taken_as_resolved": "0.95 eV"}, "conduction offset": {"bar": "missed, with a mean error in a change of 0.70 eV, against a bar of 0.35 and 1.42 for predicting no change", "least_change_taken_as_resolved": "0.95 eV"}}}, "warnings": ["Nothing tests how far the two crystals would react in time, or whether this interface could be grown. Other faces, endings or oxygen contents can give very different values."], "caution": "Some of these results are doubtful; see the notes after them.", "substrate": {"formula": "LaGaO3", "space_group": "Pnma", "lattice_lengths_A": [5.491, 7.771, 5.51], "face": "(100)", "cells_in_the_ending": 1, "outer_planes_before_relaxing": "O₂, La₂Ga₂O₂ at 1.2 Å, O₄ at 2.6 Å (the cut goes through a plane of O₄, and leaves it partly filled, with O₂)", "on_the_relaxed_bare_face": "each element's outermost atom lies at a depth of 0.0 Å for O, 0.8 Å for La and 1.0 Å for Ga", "hse06_gap_eV": 5.5, "r2scan_rvv10_gap_without_spin_orbit_coupling_eV": 4.46, "spin_orbit_coupling_included": true, "bare_ionisation_energy_eV": 7.53, "bare_electron_affinity_eV": 2.03}, "film": {"formula": "Cu3TaSe4", "space_group": "P-43m", "lattice_lengths_A": [5.619, 5.619, 5.619], "face": "(110)", "cells_in_the_ending": 1, "outer_planes_before_relaxing": "CuSe, CuTaSe₂ at 2.0 Å (the cut goes through a plane of Cu₂Se₂, and leaves it partly filled, with CuSe)", "on_the_relaxed_bare_face": "each element's outermost atom lies at a depth of 0.0 Å for Se, 1.9 Å for Ta and 1.9 Å for Cu", "note": "The lattice lengths are the unstrained crystal's, and the bare levels the strained film's.", "hse06_gap_eV": 2.39, "r2scan_rvv10_gap_without_spin_orbit_coupling_eV": 1.74, "spin_orbit_coupling_included": true, "bare_ionisation_energy_eV": 7.18, "bare_electron_affinity_eV": 4.79}, "fit": "1 cell of Cu₃TaSe₄(110) on 1 of LaGaO₃(100), with [001] along [001], in 42.8 Å² and 110 atoms; the film is strained by −1.9% and −2.2% in the plane and +1.7% along its normal", "values": {"valence_offset_eV": 1.95, "conduction_offset_eV": -1.16, "work_of_separation_J_per_m2": 0.77, "shortest_distance_across_A": 1.95, "interface_dipole_eV": 1.6, "alignment": "straddling (type I), with the lower conduction edge in Cu₃TaSe₄ and the higher valence edge in Cu₃TaSe₄"}, "standard_errors": {}, "definitions": {"valence_offset_eV": "The film's valence edge less the substrate's.", "conduction_offset_eV": "The film's conduction edge less the substrate's.", "work_of_separation_J_per_m2": "The energy to part the interface into two relaxed slabs, with the film still strained.", "shortest_distance_across_A": "The shortest distance between an atom of the substrate and one of the film.", "interface_dipole_eV": "How far joining raises the film's levels against the substrate's, from where a common vacuum level puts them."}, "search": ["the learned potential PET-MAD, with D3's dispersion, relaxed 48 placings of 2 pairs of endings, and has a work of separation of 1.01 J/m² for this one, against its own bare slabs", "LaGaO₃ ends, before relaxing and in one cell of its face, in O₂, La₂Ga₂O₂ at 1.2 Å, O₄ at 2.6 Å (the cut goes through a plane of O₄, and leaves it partly filled, with O₂)", "Cu₃TaSe₄ ends, before relaxing and in one cell of its face, in CuSe, CuTaSe₂ at 2.0 Å (the cut goes through a plane of Cu₂Se₂, and leaves it partly filled, with CuSe)"], "other_endings": ["with LaGaO₃ ending in O₂, La₂Ga₂O₂ at 1.5 Å, O₄ at 2.9 Å (the cut goes through a plane of O₄, and leaves it partly filled, with O₂), the search's own cells rank 0.06 J/m² behind in the same DFT, and that pair was taken no further"], "bonding": "shortest distance across 1.95 Å (Cu–O, the film's atom first); contacts within 1.17 times their covalent radii and 0.7 Å of both atoms' shortest: Cu–O 2.3 per nm² at 1.95 Å, Se–Ga 2.3 per nm² at 2.78 Å, Se–La 4.7 per nm² at 3.39–3.70 Å", "structure": {"cell_A": [[5.51, 0.0, 0.0], [0.0, 7.771, 0.0], [0.0, 0.0, 53.76]], "symbols": "O O La O Ga Ga O La O O O O La O Ga Ga O La O O O O La O Ga Ga O La O O O O La O Ga Ga O La O O O O La O Ga Ga O La O O O O La O Ga Ga O La O O O O La O Ga Ga O La O O Se Cu Cu Ta Se Se Se Cu Cu Se Cu Ta Se Se Se Cu Cu Se Cu Ta Se Se Se Cu Cu Se Cu Ta Se Se Se Cu Cu Se Cu Ta Se Se Cu Se", "substrate_atoms": 70, "positions_from_the_learned_potential_A": [[1.03, 3.97, 6.92], [1.03, 7.69, 6.92], [0.16, 1.94, 7.76], [3.16, 5.83, 7.77], [2.61, 7.7, 7.96], [2.61, 3.96, 7.96], [2.6, 1.94, 7.94], [0.06, 5.83, 7.98], [4.29, 3.67, 9.01], [4.29, 0.22, 9.02], [1.59, 4.15, 9.55], [1.59, 7.5, 9.55], [2.84, 1.94, 10.47], [5.15, 5.83, 10.62], [5.51, 7.76, 10.63], [5.51, 3.9, 10.63], [0.35, 1.94, 10.61], [2.75, 5.83, 10.83], [4.01, 3.6, 11.88], [4.01, 0.29, 11.88], [1.23, 4.17, 12.18], [1.23, 7.48, 12.18], [5.48, 1.94, 13.28], [3.14, 5.83, 13.35], [2.76, 0.0, 13.4], [2.76, 3.89, 13.4], [2.37, 1.94, 13.45], [0.03, 5.83, 13.52], [4.28, 3.6, 14.63], [4.28, 0.29, 14.63], [1.52, 4.17, 14.92], [1.52, 7.48, 14.92], [2.78, 1.94, 16.03], [5.13, 5.83, 16.1], [0.0, 0.0, 16.15], [0.0, 3.89, 16.15], [0.38, 1.94, 16.2], [2.73, 5.83, 16.27], [3.99, 3.6, 17.37], [3.99, 0.29, 17.37], [1.23, 4.17, 17.67], [1.23, 7.48, 17.67], [5.48, 1.94, 18.77], [3.14, 5.83, 18.84], [2.76, 0.0, 18.89], [2.76, 3.89, 18.89], [2.37, 1.94, 18.94], [0.03, 5.83, 19.02], [4.32, 3.61, 20.07], [4.31, 0.28, 20.07], [1.55, 4.13, 20.47], [1.55, 7.52, 20.48], [2.78, 1.95, 21.45], [5.16, 5.83, 21.51], [5.5, 7.74, 21.66], [5.5, 3.92, 21.66], [0.33, 1.94, 21.72], [2.7, 5.81, 21.82], [3.88, 3.69, 22.7], [3.91, 0.21, 22.72], [1.1, 4.24, 23.38], [1.08, 7.42, 23.45], [5.45, 1.95, 24.18], [3.08, 5.84, 24.35], [2.81, 0.05, 24.25], [2.81, 3.83, 24.31], [2.34, 1.94, 24.1], [5.33, 5.77, 24.94], [4.38, 3.68, 25.37], [4.17, 0.31, 25.54], [1.82, 3.52, 46.84], [3.03, 1.63, 46.33], [0.5, 3.72, 44.82], [3.26, 3.75, 44.85], [4.67, 1.68, 44.69], [4.65, 5.72, 44.87], [1.86, 7.62, 42.77], [3.36, 5.71, 42.81], [3.25, 1.83, 42.74], [1.87, 3.79, 42.83], [0.5, 7.62, 40.76], [3.25, 7.62, 40.76], [4.65, 5.62, 40.76], [4.66, 1.84, 40.76], [1.86, 3.74, 38.74], [3.3, 1.79, 38.74], [3.29, 5.68, 38.74], [1.86, 7.62, 38.75], [0.5, 3.73, 36.72], [3.25, 3.74, 36.72], [4.65, 1.74, 36.72], [4.66, 5.73, 36.72], [1.86, 7.62, 34.7], [3.3, 5.68, 34.7], [3.29, 1.79, 34.7], [1.86, 3.74, 34.71], [0.5, 7.62, 32.68], [3.25, 7.62, 32.68], [4.65, 5.62, 32.68], [4.66, 1.84, 32.68], [1.88, 3.84, 30.67], [3.22, 1.86, 30.75], [3.37, 5.74, 30.59], [1.85, 7.64, 30.68], [0.41, 3.8, 28.8], [3.2, 3.69, 28.62], [4.66, 1.74, 28.84], [4.54, 5.72, 28.45], [3.56, 1.7, 26.77], [1.66, 3.32, 26.77]], "relaxed_positions_A": [[1.03, 3.97, 6.92], [1.03, 7.69, 6.92], [0.16, 1.94, 7.76], [3.16, 5.83, 7.77], [2.61, 7.7, 7.96], [2.61, 3.96, 7.96], [2.6, 1.94, 7.94], [0.06, 5.83, 7.98], [4.29, 3.67, 9.01], [4.29, 0.22, 9.02], [1.59, 4.15, 9.55], [1.59, 7.5, 9.55], [2.84, 1.94, 10.47], [5.15, 5.83, 10.62], [5.51, 7.76, 10.63], [5.51, 3.9, 10.63], [0.35, 1.94, 10.61], [2.75, 5.83, 10.83], [4.01, 3.6, 11.88], [4.01, 0.29, 11.88], [1.23, 4.17, 12.18], [1.23, 7.48, 12.18], [5.48, 1.94, 13.28], [3.14, 5.83, 13.35], [2.76, 0.0, 13.4], [2.76, 3.89, 13.4], [2.37, 1.94, 13.45], [0.03, 5.83, 13.52], [4.28, 3.6, 14.63], [4.28, 0.29, 14.63], [1.52, 4.17, 14.92], [1.52, 7.48, 14.92], [2.78, 1.94, 16.03], [5.13, 5.83, 16.1], [0.0, 0.0, 16.15], [0.0, 3.89, 16.15], [0.38, 1.94, 16.2], [2.73, 5.83, 16.27], [3.99, 3.6, 17.37], [3.99, 0.29, 17.37], [1.23, 4.17, 17.67], [1.23, 7.48, 17.67], [5.48, 1.94, 18.77], [3.14, 5.83, 18.84], [2.76, 0.0, 18.89], [2.76, 3.89, 18.89], [2.37, 1.94, 18.94], [0.03, 5.83, 19.02], [4.31, 3.61, 20.07], [4.31, 0.28, 20.08], [1.54, 4.14, 20.47], [1.55, 7.52, 20.48], [2.78, 1.95, 21.45], [5.16, 5.83, 21.52], [5.5, 7.74, 21.66], [5.5, 3.92, 21.66], [0.34, 1.94, 21.72], [2.71, 5.81, 21.81], [3.89, 3.69, 22.7], [3.92, 0.21, 22.73], [1.11, 4.23, 23.37], [1.08, 7.43, 23.44], [5.45, 1.96, 24.19], [3.07, 5.85, 24.35], [2.81, 0.05, 24.26], [2.81, 3.84, 24.31], [2.35, 1.94, 24.11], [5.34, 5.77, 24.91], [4.39, 3.7, 25.35], [4.17, 0.3, 25.55], [1.81, 3.53, 46.88], [3.02, 1.64, 46.36], [0.49, 3.72, 44.85], [3.25, 3.76, 44.88], [4.66, 1.69, 44.72], [4.64, 5.72, 44.9], [1.85, 7.63, 42.8], [3.35, 5.72, 42.85], [3.24, 1.83, 42.77], [1.86, 3.79, 42.86], [0.49, 7.62, 40.79], [3.24, 7.63, 40.79], [4.64, 5.63, 40.79], [4.65, 1.85, 40.79], [1.84, 3.74, 38.77], [3.28, 1.8, 38.78], [3.28, 5.69, 38.77], [1.84, 7.63, 38.78], [0.49, 3.74, 36.75], [3.24, 3.74, 36.75], [4.64, 1.74, 36.75], [4.65, 5.74, 36.75], [1.84, 7.63, 34.73], [3.28, 5.69, 34.74], [3.28, 1.8, 34.73], [1.84, 3.74, 34.74], [0.49, 7.62, 32.71], [3.24, 7.63, 32.71], [4.64, 5.63, 32.71], [4.65, 1.85, 32.72], [1.87, 3.82, 30.7], [3.22, 1.85, 30.77], [3.33, 5.73, 30.63], [1.84, 7.64, 30.7], [0.44, 3.78, 28.8], [3.21, 3.68, 28.64], [4.67, 1.73, 28.86], [4.55, 5.71, 28.52], [3.53, 1.63, 26.82], [1.67, 3.3, 26.78]], "largest_force_eV_per_A": 0.06}, "notes_on_the_results": {"warnings": ["LaGaO₃'s bare levels, and so the dipole, are those of its partly filled plane, and may be far from a real surface's. So may the line-up, where the crystals hardly bond.", "Cu₃TaSe₄'s bare levels, and so the dipole, are those of its partly filled plane, and may be far from a real surface's. So may the line-up, where the crystals hardly bond.", "Alone, the slab of Cu₃TaSe₄ has rearranged, moving an atom of Cu by 3.8 Å. Its bare levels are that slab's, and the work is measured against it.", "The joined cell is the search's own, and wasn't started again from the lower bare film, so it may not be the lowest. A lower one would have a higher work, and could have another line-up and dipole.", "The comparison with measurements had each search's own bare slabs and joined cell, so it doesn't test a work that is found this way."]}, "run_times": ["structure search with the learned potential PET-MAD and D3 (110 atoms): 215 s on 16 vCPUs (AMD EPYC).", "r²SCAN+rVV10 potentials and edges of a bulk crystal in our DFT code, 2 runs (8 to 20 atoms): 5 to 6 s each on 16 vCPUs (AMD EPYC).", "HSE06 band edges of a bulk crystal in our DFT code (20 atoms): 12 s on 60 vCPUs (AMD EPYC).", "HSE06 band edges of a bulk crystal in our DFT code (8 atoms): 12 s on 16 vCPUs (AMD EPYC).", "r²SCAN+rVV10 relaxation of a slab in our DFT code, 5 runs (40 to 110 atoms): 44 to 297 s each on 16 vCPUs (AMD EPYC).", "r²SCAN+rVV10 single point of a slab in our DFT code, 5 runs (40 to 110 atoms): 31 to 266 s each on 16 vCPUs (AMD EPYC, Intel Xeon).", "r²SCAN+rVV10 relaxation of the film that starts from the table's slab in our DFT code (40 atoms): 79 s on 16 vCPUs (Intel Xeon).", "r²SCAN+rVV10 single point of the film that starts from the table's slab in our DFT code (40 atoms): 72 s on 16 vCPUs (Intel Xeon).", "HSE06 band edges of LaGaO₃, at listed points and over the zone, in our DFT code (20 atoms): 25 s on 16 vCPUs (AMD EPYC).", "HSE06 band edges of Cu₃TaSe₄, at listed points and over the zone, in our DFT code (8 atoms): 18 s on 16 vCPUs (AMD EPYC)."]}